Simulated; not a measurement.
{"material": "P6₃/mmc Zr(10-10) on Pnma La₂S₃(100)", "family": "metals on semiconductors and insulators", "design": {"substrate": "La2S3", "film": "Zr", "fit": 1}, "method": "Our DFT code. r²SCAN+rVV10 with PAW at 480 eV and a dipole correction, on two stoichiometric slabs that meet at one interface, in vacuum. A metal's slab is about 12 Å thick, and another's about 18 to 22 Å, or less in the densest crystals. The learned potential PET-MAD, with D3, thins the strained film, relaxes each slab's far face, and searches the placings of a few stored endings. It moves a magnetic metal, and some other magnets, only as a whole, and those thin as a usual metal does. For up to three pairs of endings, DFT then relaxes up to 6 Å on each side of the interface, with the rest of the film rigid, and the same atoms of each slab alone. The values are those of the pair with the highest work of separation less the cost of its two cuts, which is the potential's less what the bare slabs gain in DFT. Band edges are the unstrained bulk crystals' in HSE06, plus spin–orbit shifts from r²SCAN in VASP where an element is as heavy as Cu (in a magnet, only with Se, Br, Te or I). They are lined up by the atoms' potentials in each slab's middle, and followed to the interface along any field there. Where a metal's carriers enter r²SCAN's own bands, they are read just behind the relaxed atoms. The crystals were relaxed once beforehand in VASP's r²SCAN+rVV10, and PET-MAD ranked their faces.", "check_against_measurements": {"summary": "The barriers were compared with published measurements on 249 pairs, whatever face was measured and with a pair's two barriers related by its measured gap, and were 0.45 eV off for electrons and 0.53 for holes (root mean square), with the largest misses on wide gaps. Their differences between two substrates under one metal beat predicting none, though for electrons only narrowly without the gaps of over 5 eV, but those between two metals on one substrate didn't: they were 0.44 eV off against 0.38, though 70% of those measured at 0.2 eV or more had the right sign. The works were compared with those of 62 pairs, mostly from liquid drops on ceramics or glass and then raised by 28% (the median by which the solid metals' calculated surface energies exceed their liquids' measured surface tensions), and were 0.76 J/m² too high on average, most of all on nitrides, SiC and diamond, and their differences were worse than predicting none (1.04 against 0.54 J/m²). The dipole is unchecked. Where two metals' barriers were calculated to differ by 0.65 eV or more, the measured difference was typically a third of that, so a ranking of metals is the calculation's, and may not hold in real contacts. The 25 electron barriers that were calculated at 0.6 eV or less, with 1.5 eV or more for holes, were 0.5 eV too low on average. About a fifth of the library was added after this comparison: most of its magnets, ordered alloys and semimetals, every crystal of over 24 atoms, and those with Pr, Nd or a noble gas. Eleven electron barriers with those metals, seven of them Cr's, were then 0.77 eV off, or 0.43 without Cr on BN, which was 2.2 eV too low. Three more were stopped unfinished.", "properties": {"electron barrier": {"bar": "missed, with an error in a change of substrate of 0.63 eV, against a bar of 0.40 and 1.31 for predicting no change", "least_change_taken_as_resolved": "0.65 eV"}, "hole barrier": {"bar": "missed, with an error in a change of substrate of 0.80 eV, against a bar of 0.40 and 1.71 for predicting no change", "least_change_taken_as_resolved": "0.8 eV"}}, "failed": {"a barrier's change between two metals on one substrate": "an error of 0.44 eV, against a bar of 0.40 and 0.38 for predicting no change", "work of separation": "an error in a change of 1.04 J/m², against a bar of 0.45 and 0.54 for predicting no change"}}, "known_limit": "Against measurements of liquid metals on crystals with a gap, this method's works of separation did worse than predicting no change. They are those of ideal, clean faces, and can be many times the measured ones, above all on diamond, SiC and nitrides.", "no_result": "The band edges of bulk La₂S₃ couldn't be calculated, so no DFT was run on the interface. The electrons did not reach self-consistency.", "run_times": ["r²SCAN+rVV10 potentials and edges of a bulk crystal in our DFT code (20 atoms): 9 s on 16 vCPUs (AMD EPYC).", "HSE06 band edges of a bulk crystal in our DFT code (20 atoms): 6 s on 60 vCPUs (AMD EPYC).", "a step, with no result: 318 s on 16 vCPUs (AMD EPYC).", "structure search with the learned potential PET-MAD and D3 (200 atoms): 367 s on 16 vCPUs (AMD EPYC)."]}